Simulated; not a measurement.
{"formula": "SrCu5As3", "space_group": "Cmcm", "property": "Bader charges", "method": {"name": "r²SCAN, with Bader's analysis of the density", "program": "our DFT code", "known_error": "In our tests on over 100 crystals, our DFT code's and VASP's mean charges of an element differed by 0.01 e in the median, and by about 0.3 e at most, in perchlorates, where our DFT code's match a calculation with all the electrons."}, "notes": ["Sites are numbered by element in the order of the structure's list, and are given only where an element's atoms differ by 0.05 e or more.", "A Bader charge is not an oxidation state: in a salt it's usually smaller, and in an alloy it also counts how the atoms share the space.", "Our own script averages the atoms' charges, and gives any maximum of the density on a bond between two like atoms of a non-metal or metalloid to those atoms.", "Electrons between the atoms, as in an electride, count as an atom's unless the density has a maximum there."], "values": {"mean_charges_e": {"Sr": 1.44, "Cu": 0.18, "As": -0.77}, "charges_of_unlike_sites_e": {"Cu1": 0.22, "Cu2": 0.17, "Cu3": 0.16}, "mean_basin_volumes_Å3": {"Sr": 18.9, "Cu": 13.1, "As": 21.8}}, "structure": {"cell": {"a": 3.932, "b": 12.55, "c": 12.138}, "sites": [["Sr", "4c", 0, 0.1644, 0.25], ["Cu", "4a", 0, 0, 0], ["Cu", "8f", 0, 0.1876, 0.5623], ["Cu", "8f", 0, 0.446, 0.1457], ["As", "4c", 0, 0.8803, 0.25], ["As", "8f", 0, 0.3784, 0.5493]], "relaxed_in": "r²SCAN", "starting_structure": "a guess, made by putting other elements into another crystal's structure, and relaxing or resizing it with learned potentials"}, "ground_state": {"method": "r²SCAN", "program": "our DFT code", "energy_above_hull_meV_per_atom": 1, "magnetic_order": "none"}, "run_times": {"this_property": ["Our DFT code, r²SCAN single point with Bader charges (18 atoms, 324 k-points): 53 s on 16 vCPUs (Intel Xeon)."]}}